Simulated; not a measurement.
{"formula": "Hf2SiP3", "space_group": "P-4m2", "property": "orbital make-up of the electronic states", "method": {"name": "r²SCAN, with Löwdin's projections of the states", "program": "our DFT code", "known_error": "In our tests on 61 crystals, our DFT code and VASP agreed within 0.05 eV on a centre and 1 point on a share nine times in ten, but another choice of orbitals often changes a share by 10 to 60% of itself, and typically moves a centre by 0.1 eV, or by 0.3 for an early metal's d and 0.7 for a metal's p."}, "notes": ["Our DFT code projects the states on free atoms' orbitals, made orthogonal by Löwdin's method, and our own script averages over energy, so counts and shares are approximate.", "A shell's centre is the mean energy of the middle 80% of its filled states, over all its element's atoms, and its marks are the means around their 10% and 90% points. Its count includes its share of the bonds, so a formally empty shell has one too.", "Energies are from the Fermi level, and states are counted down to −17 eV. A shell may have gaps between its marks, so its centre is a mean and needn't be a level. Weight in a distant band can pull a mark far out, and the centre too.", "Densities of states are of both spins, and are converged to about 5%, except beside narrow peaks and in dips. Those at the Fermi level are averaged over about 0.1 eV, so beside a steep edge they take in its tail.", "The rest of the states lies in shells that aren't named, such as most elements' outer s, or in no orbital, as between the atoms. Most metals' empty p shells aren't projected on, so their neighbours' counts and shares take in part of that weight.", "These states are calculated without spin–orbit coupling, which would split Hf 5d."], "structure": {"cell": {"a": 3.504, "c": 8.009}, "sites": [["Hf", "2g", 0, 0.5, 0.2691], ["Si", "1a", 0, 0, 0], ["P", "1b", 0.5, 0.5, 0], ["P", "2g", 0, 0.5, 0.6117]], "relaxed_in": "r²SCAN", "starting_structure": "a guess, made by putting other elements into another crystal's structure, and relaxing or resizing it with learned potentials"}, "values": {"filled_shells": {"Hf 5d": {"electrons_per_atom": 3.2, "centre_eV": -3.38, "lower_mark_eV": null, "upper_mark_eV": -1.0}, "Si 3p": {"electrons_per_atom": 2.7, "centre_eV": null, "lower_mark_eV": null, "upper_mark_eV": -1.2}, "P 3p": {"electrons_per_atom": 3.6, "centre_eV": -3.5, "lower_mark_eV": -7.3, "upper_mark_eV": -1.3}}, "states_at_the_fermi_level_per_eV_per_atom": 0.25, "mean_states_per_eV_per_atom_in_ranges_from_the_fermi_level": {"−1.5 to 0 eV": 0.35, "−0.3 to 0 eV": 0.26, "0 to 0.3 eV": 0.26, "0 to 1.5 eV": 0.22}, "shares_at_the_fermi_level_percent": {"P 3p": 44, "Hf 5d": 33, "Si 3p": 11, "the rest": 12}, "states_at_the_fermi_level_per_eV_per_atom_of_its_element": {"Hf 5d": 0.25, "Si 3p": 0.16, "P 3p": 0.22}}, "ground_state": {"method": "r²SCAN", "program": "our DFT code", "energy_above_hull_meV_per_atom": 85, "magnetic_order": "none"}, "notes_on_the_results": {"notes": ["Part of Si 3p lies far down, among the s bands, which pull its lower mark down to −11.5 eV, and can pull its centre too, which comes out at −4.42 eV, so neither is given as a value.", "Part of Hf 5d lies far down, among the s bands, which pull its lower mark down to −9.5 eV, so that isn't given as a value.", "Within 1.5 eV of the Fermi level the density of states, per eV and atom and averaged over about 0.1 eV, is highest (0.74) at the lower end of that range. Within 1.5 eV of the Fermi level it is lowest (0.10) at +0.75 eV."]}, "run_times": {"this_property": ["Our DFT code, r²SCAN single point with density of states (6 atoms, 500 k-points, 2,888-point k-mesh for the density of states): 43 s on 4 vCPUs (AMD EPYC)."]}}